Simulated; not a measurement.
{"formula": "Ca2Ni2Ge", "space_group": "Fdd2", "property": "plasma frequency and Fermi velocity", "method": {"name": "r²SCAN", "program": "The DFT code and BoltzTraP2 26.3.1", "known_error": "In our tests on 28 metals, its plasma frequencies missed the measured ones by 13% in the median and were mostly too high, most of all in the magnets Fe and FeSn, at 1.7 and 2.6 times the measured."}, "notes": ["BoltzTraP2 interpolated the bands from 520 irreducible k-points. The sums over the Fermi surface are at 300 K, without spin–orbit coupling. The plasma frequency is Drude's, unscreened. All electrons are taken to have one mean free path λ, which isn't calculated. Correlations that make electrons heavier are left out."], "values": {"plasma_frequency_eV": 2.1, "rms_fermi_velocity_1e5_m_per_s": 2.92, "resistivity_times_mean_free_path_1e-16_ohm_m2": 35.9, "lowest_plasma_frequency_eV": 1.27, "highest_plasma_frequency_eV": 2.73, "resistivity_times_mean_free_path_along_best_axis_1e-16_ohm_m2": 23.2, "resistivity_times_mean_free_path_along_worst_axis_1e-16_ohm_m2": 76.8}, "structure": {"cell": {"a": 9.313, "b": 14.908, "c": 5.494}, "sites": [["Ca", "16b", 0.0827, 0.202, 0], ["Ni", "16b", 0.0925, 0.1272, 0.4955], ["Ge", "8a", 0, 0, 0.2787]], "relaxed_in": "r²SCAN", "starting_structure": "a guess, made by putting other elements into another crystal's structure, and relaxing or resizing it with learned potentials"}, "ground_state": {"method": "r²SCAN", "program": "dft", "energy_above_hull_meV_per_atom": 35, "magnetic_order": "none"}, "notes_on_the_results": {"notes": ["The plasma frequency is 2.73 eV along b, 2.04 along a and 1.27 along c, with a root mean square of 2.10. On their own k-mesh, these sums have 0.38 states per eV and atom at the Fermi level.", "The resistivity times λ is 23.2 × 10⁻¹⁶ Ω m² along b, 36.3 along a and 76.8 along c, with a harmonic mean of 35.9."]}, "run_times": {"this_property": ["r²SCAN single point with band energies, 5 runs (10 atoms, 240 k-points): from 14 s (bands at 88 k-points) to 49 s (bands at 520 k-points) on 16 vCPUs (AMD EPYC), summing to 2.6 min.", "BoltzTraP2, band interpolation and Boltzmann transport, 3 runs (10 atoms, 4 bands): from 3 s (88 irreducible k-points) to 4 s (520 irreducible k-points) on 4 vCPUs (AMD EPYC), summing to 10 s.", "Together these used 42 vCPU-minutes."]}}